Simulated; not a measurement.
{"material": "amorphous Si₇₈Sc₁₃Ti₉ oxide", "family": "silicate, aluminate and oxynitride glasses", "design": {"Al": 0, "Mg": 0, "Sr": 0, "La": 0, "Y": 0, "Sc": 13, "Ta": 0, "Ti": 9, "nitrogen": 0}, "nominal_atomic_percent": {"Si": 26.58, "Sc": 4.43, "Ti": 3.07, "O": 65.93}, "method": "One small cell of this glass, which a learned potential quenched from the melt. r²SCAN in the DFT code relaxed the atoms without spin, in a cell whose volume the potential had set, and HSE06 was run on the result. A gap lies between a cell's highest filled and lowest empty levels at Γ, so tail and defect states count. The formation energy is from the elements' crystals and O₂ and N₂ molecules, with no correction. The quench is many orders of magnitude faster than any real melt's, and the glass has no hydrogen or pores, so a deposited film may be denser or lighter. This composition may crystallise or unmix when it is really melted.", "check_against_measurements": "None of these values has been checked against measurements.", "atoms_in_the_cell": {"O": 52, "Sc": 4, "Si": 21, "Ti": 2}, "shows_crystalline_order": false, "formation_energy_ev_per_atom": -3.024, "r2scan_gap_ev": 4.223, "hse06_gap_ev": 5.556, "relaxation": {"converged": true, "steps": 8, "energy_change_ev": -0.107, "largest_force_left_ev_per_angstrom": 0.057}, "structure_from_the_learned_potential": {"cubic_cell_side_angstrom": 10.576, "positions_angstrom": {"O": [[7.26, 3.466, 1.897], [0.505, 1.185, 3.02], [6.854, 3.909, 5.302], [8.17, 5.411, 3.4], [5.591, 8.588, 6.597], [5.773, 8.31, 4.027], [0.889, 5.868, 6.852], [3.037, 0.703, 9.924], [8.552, 6.593, 9.327], [6.319, 1.159, 2.594], [4.449, 3.454, 1.081], [2.051, 8.197, 6.601], [3.194, 3.492, 6.019], [2.379, 7.611, 2.785], [5.953, 0.861, 5.732], [1.987, 9.919, 1.394], [6.805, 7.893, 1.629], [1.813, 1.455, 5.294], [2.578, 10.19, 3.814], [0.213, 0.13, 7.309], [7.136, 4.351, 9.434], [7.927, 8.808, 5.462], [2.877, 2.146, 2.833], [0.013, 9.617, 4.777], [8.773, 0.761, 8.983], [4.562, 2.436, 8.643], [8.838, 1.422, 1.604], [2.0, 2.168, 7.932], [8.699, 1.359, 4.226], [6.737, 6.39, 5.474], [0.534, 10.549, 9.946], [3.591, 0.235, 7.367], [2.825, 4.837, 2.682], [2.525, 8.701, 9.762], [9.039, 4.879, 0.652], [9.353, 8.097, 0.723], [4.39, 9.122, 2.048], [2.796, 6.373, 0.493], [0.403, 3.418, 6.336], [7.531, 9.894, 0.251], [0.565, 6.942, 9.798], [6.266, 0.005, 8.587], [9.565, 8.852, 8.74], [2.824, 6.446, 8.457], [9.747, 3.485, 2.84], [9.686, 4.48, 8.461], [4.73, 6.533, 2.345], [3.501, 6.122, 5.901], [6.791, 1.715, 10.531], [4.846, 3.498, 3.766], [8.566, 9.468, 2.752], [9.105, 5.227, 5.937]], "Sc": [[5.533, 3.387, 10.025], [6.437, 2.126, 4.325], [1.504, 9.939, 6.07], [4.647, 4.631, 5.455]], "Si": [[9.678, 7.635, 9.781], [9.641, 1.867, 2.961], [3.779, 3.477, 2.529], [5.466, 7.974, 2.496], [2.335, 6.652, 6.885], [3.131, 6.316, 2.074], [8.59, 4.991, 9.602], [8.082, 8.854, 1.353], [8.588, 4.416, 2.151], [2.175, 7.111, 9.765], [2.016, 10.117, 10.377], [7.794, 5.204, 5.009], [7.267, 1.854, 1.535], [1.964, 1.159, 3.676], [2.834, 9.172, 2.53], [6.52, 8.015, 5.414], [1.86, 2.716, 6.408], [3.33, 1.43, 8.496], [10.296, 4.767, 6.955], [7.371, 0.397, 9.665], [10.086, 10.4, 8.691]], "Ti": [[5.372, 10.358, 7.019], [8.942, 9.952, 4.447]]}}, "structure_relaxed_by_dft": {"cubic_cell_side_angstrom": 10.576, "positions_angstrom": {"O": [[7.259, 3.42, 1.976], [0.501, 1.179, 2.98], [6.825, 3.93, 5.296], [8.153, 5.407, 3.411], [5.561, 8.614, 6.545], [5.867, 8.307, 3.989], [0.887, 5.826, 6.908], [3.071, 0.703, 9.894], [8.531, 6.587, 9.337], [6.323, 1.127, 2.6], [4.424, 3.459, 1.081], [2.014, 8.172, 6.622], [3.142, 3.468, 6.014], [2.404, 7.649, 2.791], [5.96, 0.859, 5.692], [2.03, 9.962, 1.385], [6.806, 7.876, 1.558], [1.75, 1.441, 5.283], [2.595, 10.212, 3.806], [0.204, 0.075, 7.294], [7.098, 4.36, 9.46], [7.939, 8.899, 5.526], [2.849, 2.19, 2.854], [0.022, 9.551, 4.713], [8.812, 0.792, 8.98], [4.564, 2.467, 8.614], [8.848, 1.426, 1.58], [2.003, 2.122, 7.914], [8.712, 1.344, 4.201], [6.801, 6.438, 5.503], [0.548, 10.562, 9.943], [3.645, 0.237, 7.343], [2.825, 4.87, 2.685], [2.501, 8.71, 9.744], [8.998, 4.872, 0.677], [9.362, 8.071, 0.739], [4.416, 9.128, 2.06], [2.791, 6.407, 0.507], [0.362, 3.383, 6.373], [7.568, 9.912, 0.253], [0.559, 6.948, 9.781], [6.319, 0.026, 8.555], [9.547, 8.864, 8.768], [2.834, 6.438, 8.475], [9.746, 3.484, 2.858], [9.648, 4.46, 8.49], [4.736, 6.545, 2.332], [3.499, 6.113, 5.931], [6.8, 1.715, 10.534], [4.84, 3.517, 3.761], [8.524, 9.455, 2.762], [9.098, 5.19, 5.954]], "Sc": [[5.518, 3.364, 10.042], [6.44, 2.146, 4.301], [1.476, 9.888, 6.048], [4.592, 4.601, 5.492]], "Si": [[9.671, 7.628, 9.784], [9.64, 1.868, 2.939], [3.766, 3.506, 2.535], [5.494, 7.972, 2.474], [2.323, 6.631, 6.912], [3.136, 6.345, 2.082], [8.556, 4.992, 9.623], [8.09, 8.842, 1.345], [8.571, 4.403, 2.177], [2.169, 7.122, 9.769], [2.037, 10.13, 10.358], [7.787, 5.21, 5.026], [7.271, 1.823, 1.546], [1.951, 1.167, 3.672], [2.861, 9.197, 2.522], [6.568, 8.05, 5.411], [1.813, 2.686, 6.407], [3.354, 1.424, 8.467], [10.274, 4.741, 6.988], [7.404, 0.411, 9.654], [10.097, 10.394, 8.696]], "Ti": [[5.412, 10.371, 6.991], [8.959, 9.958, 4.438]]}}, "run_times": ["a learned potential's quench at 7 K/ps in LAMMPS, 4 melts to a run, 4 runs (399 atoms): 3,523 to 4,602 s each on 4 vCPUs (AMD EPYC).", "a learned potential's quench of 6 small cells in LAMMPS (79 atoms): 193 s on 4 vCPUs (AMD EPYC).", "r²SCAN relaxation, 6 runs (79 to 82 atoms): 66 to 145 s each on 16 vCPUs (Intel Xeon).", "r²SCAN single point, 6 runs (79 to 82 atoms): 7 to 21 s each on 16 vCPUs (Intel Xeon).", "HSE06 single point, 6 runs (79 to 82 atoms): 18 to 39 s each on 16 vCPUs (Intel Xeon)."]}